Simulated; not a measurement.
{"material": "R-3m Sr₃P₂O₈(0001) on P-3m1 La₂O₃(0001)", "family": "junctions of semiconductors and insulators", "design": {"substrate": "La2O3", "film": "Sr3P2O8", "fit": 1}, "method": "One abrupt interface between two stoichiometric slabs in vacuum, at 0 K, with the film strained to the substrate. Indices are on the axes of each space group's standard setting. Each crystal was relaxed beforehand in r²SCAN+rVV10 in VASP. The learned potential PET-MAD ranked its faces and endings, and with D3 chose the arrangement, and but for magnetic metals and some other magnets set the film's thinning and inner displacements and each slab's far face, which DFT holds as they are. r²SCAN+rVV10 in our DFT code (PAW, 480 eV, dipole correction) relaxed up to 6 Å on each side of the interface, and the same atoms of each slab alone, for up to three pairs of endings. The values are those of the pair with the highest work of separation less the cost of its two cuts, which is the potential's less what the bare slabs gain in DFT. Band edges are those of the unstrained bulk crystals in HSE06, plus any spin–orbit shift from r²SCAN in VASP, lined up by the atoms' potentials in each slab's middle, and followed to the interface along any field there.", "check_against_measurements": {"summary": "The valence offsets were compared with published measurements on 103 pairs, whatever face was measured, and the conduction offsets on 40, many of them derived from measured gaps. They were 0.91 and 0.93 eV off (root mean square). Half of the valence offsets were within 0.38 eV, but 19 missed by over 1 eV, and the worst by 3.9 eV. Sorted afterwards, those with a face that is said to be made neutral by a partly filled plane, or with a warning of a field, did no better than predicting no change, and those with a gap of over 6 eV were about 1.2 eV off. The work and the dipole are unchecked. About a fifth of the library was added after this comparison: most of its magnets, ordered alloys and semimetals, every crystal of over 24 atoms, and those with Pr, Nd or a noble gas.", "properties": {"valence offset": {"bar": "missed, with a mean error in a change of 0.92 eV, against a bar of 0.35 and 1.76 for predicting no change", "least_change_taken_as_resolved": "0.95 eV"}, "conduction offset": {"bar": "missed, with a mean error in a change of 0.70 eV, against a bar of 0.35 and 1.42 for predicting no change", "least_change_taken_as_resolved": "0.95 eV"}}}, "known_limit": "Our DFT code often warns that a k-mesh, which is shifted off Γ, lacks the crystal's symmetry. For 107 bulk crystals with that warning, the HSE06 gaps were within 0.1 eV of VASP's. Its effect on the slabs is untested.", "warnings": ["Nothing tests how far the two crystals would react in time, or whether this interface could be grown. Other faces, endings or oxygen contents can give very different values."], "caution": "Some of these results are doubtful; see the notes after them.", "substrate": {"formula": "La2O3", "space_group": "P-3m1", "lattice_lengths_A": [3.924, 3.924, 6.077], "face": "(0001)", "cells_in_the_ending": 1, "outer_planes_before_relaxing": "O, La at 0.7 Å, O at 2.1 Å", "on_the_relaxed_bare_face": "each element's outermost atom lies at a depth of 0.0 Å for O and 0.6 Å for La", "hse06_gap_eV": 5.27, "r2scan_rvv10_gap_without_spin_orbit_coupling_eV": 4.18, "spin_orbit_coupling_included": true, "bare_ionisation_energy_eV": 6.37, "bare_electron_affinity_eV": 1.09}, "film": {"formula": "Sr3P2O8", "space_group": "R-3m", "lattice_lengths_A": [5.363, 5.363, 19.742], "face": "(0001)", "cells_in_the_ending": 1, "outer_planes_before_relaxing": "Sr, O₃ at 0.5 Å, P at 1.1 Å, SrO₂ at 2.5 Å", "on_the_relaxed_bare_face": "each element's outermost atom lies at a depth of 0.0 Å for Sr, 0.4 Å for O and 0.9 Å for P", "note": "The lattice lengths are the unstrained crystal's, and the bare levels the strained film's.", "hse06_gap_eV": 7.53, "r2scan_rvv10_gap_without_spin_orbit_coupling_eV": 6.48, "spin_orbit_coupling_included": true, "bare_ionisation_energy_eV": 5.2, "bare_electron_affinity_eV": -2.34}, "fit": "4 cells of Sr₃P₂O₈(0001) on 7 of La₂O₃(0001), with [2-1-10] along [5-4-10], in 93.3 Å² and 261 atoms; the film is strained by −3.2% and −3.2% in the plane and +2.2% along its normal", "values": {"valence_offset_eV": -0.86, "conduction_offset_eV": 1.4, "work_of_separation_J_per_m2": 0.65, "shortest_distance_across_A": 2.47, "interface_dipole_eV": -2.03, "alignment": "straddling (type I), with the lower conduction edge in La₂O₃ and the higher valence edge in La₂O₃"}, "standard_errors": {}, "definitions": {"valence_offset_eV": "The film's valence edge less the substrate's.", "conduction_offset_eV": "The film's conduction edge less the substrate's.", "work_of_separation_J_per_m2": "The energy to part the interface into two relaxed slabs, with the film still strained.", "shortest_distance_across_A": "The shortest distance between an atom of the substrate and one of the film.", "interface_dipole_eV": "How far joining raises the film's levels against the substrate's, from where a common vacuum level puts them."}, "search": ["the learned potential PET-MAD, with D3's dispersion, relaxed 32 placings, and has a work of separation of 0.79 J/m² for this one", "La₂O₃ ends, before relaxing and in one cell of its face, in O, La at 0.7 Å, O at 2.1 Å", "Sr₃P₂O₈ ends, before relaxing and in one cell of its face, in Sr, O₃ at 0.5 Å, P at 1.1 Å, SrO₂ at 2.5 Å"], "other_endings": [], "bonding": "shortest distance across 2.47 Å (O–La, the film's atom first); contacts within 1.17 times their covalent radii and 0.7 Å of both atoms' shortest: O–La 3.2 per nm² at 2.47–2.53 Å, Sr–O 3.2 per nm² at 2.49–2.51 Å, Sr–La 1.1 per nm² at 3.56 Å", "structure": {"cell_A": [[-1.962, 10.195, 0.0], [-7.848, -6.797, 0.0], [0.0, 0.0, 51.2]], "symbols": "O La O La O O La O La O O La O La O O La O La O O La O La O O La O La O O La O La O O La O La O O La O La O O La O La O O La O La O O La O La O O La O La O O La O La O O La O La O O La O La O O La O La O O La O La O O La O La O O La O La O O La O La O Sr O O O P O Sr O P O O O Sr Sr O O O P O Sr O P O O O Sr Sr O O O P O Sr O P O O O Sr Sr O O O P O Sr O P O O O Sr Sr O O O P O Sr O P O O O Sr Sr O O O P O Sr O P O O O Sr Sr O O O P O Sr O P O O O Sr Sr O O O P O Sr O P O O O Sr Sr O O O P O Sr O P O O O Sr Sr O O O P O Sr O P O O O Sr Sr O O O P O Sr O P O O O Sr Sr O O O P O Sr O P O O O Sr", "substrate_atoms": 105, "positions_from_the_learned_potential_A": [[-5.89, -1.14, 6.88], [-3.93, -2.27, 7.51], [-5.88, -3.39, 9.04], [-5.89, -1.13, 10.54], [-3.92, -2.26, 11.21], [-5.89, -1.13, 12.98], [-3.92, -2.27, 13.64], [-5.89, -3.4, 15.13], [-5.89, -1.13, 16.62], [-3.92, -2.27, 17.27], [-5.93, -1.15, 19.1], [-3.98, -2.35, 19.69], [-5.46, -3.54, 21.17], [-5.77, -1.19, 22.88], [-3.71, -2.23, 23.37], [-7.85, 2.26, 6.88], [-5.89, 1.13, 7.51], [-7.85, 0.01, 9.04], [-7.85, 2.26, 10.54], [-5.88, 1.13, 11.21], [-7.85, 2.27, 12.98], [-5.89, 1.13, 13.64], [-7.85, 0.0, 15.13], [-7.85, 2.27, 16.62], [-5.89, 1.13, 17.27], [-7.84, 2.32, 18.99], [-5.93, 1.15, 19.75], [-7.96, 0.46, 21.2], [-7.93, 2.39, 22.78], [-6.07, 1.08, 23.57], [-3.93, 2.26, 6.88], [-1.96, 1.13, 7.51], [-3.92, 0.01, 9.04], [-3.93, 2.26, 10.54], [-1.96, 1.13, 11.21], [-3.92, 2.27, 12.98], [-1.96, 1.13, 13.64], [-3.92, 0.0, 15.13], [-3.92, 2.27, 16.62], [-1.96, 1.13, 17.27], [-3.98, 2.25, 18.99], [-2.0, 1.22, 19.69], [-4.13, 0.07, 21.32], [-3.98, 2.16, 22.81], [-2.06, 0.89, 23.42], [-5.89, 5.66, 6.88], [-3.93, 4.53, 7.51], [-5.88, 3.4, 9.04], [-5.89, 5.66, 10.54], [-3.92, 4.53, 11.21], [-5.89, 5.66, 12.98], [-3.92, 4.53, 13.64], [-5.89, 3.4, 15.13], [-5.89, 5.66, 16.62], [-3.92, 4.53, 17.27], [-5.84, 5.63, 18.98], [-3.92, 4.49, 19.74], [-5.89, 3.42, 21.32], [-5.77, 5.67, 22.78], [-3.78, 4.43, 23.56], [-7.85, -4.53, 6.88], [-7.85, 4.53, 7.51], [-7.85, -6.79, 9.04], [-7.85, -4.53, 10.54], [-7.85, 4.53, 11.21], [-7.85, -4.53, 12.98], [-7.85, 4.53, 13.64], [0.0, 0.0, 15.13], [-7.85, -4.53, 16.62], [-7.85, 4.53, 17.27], [-7.84, -4.48, 19.09], [-7.82, 4.57, 19.74], [-7.72, -6.64, 21.3], [-8.0, -4.6, 22.84], [-7.84, 4.73, 23.57], [-1.96, 5.66, 6.88], [-7.85, -2.27, 7.51], [-1.96, 3.4, 9.04], [-1.96, 5.66, 10.54], [-7.85, -2.26, 11.21], [-1.96, 5.66, 12.98], [-7.85, -2.27, 13.64], [-1.96, 3.4, 15.13], [-1.96, 5.66, 16.62], [-7.85, -2.27, 17.27], [-1.92, 5.63, 19.1], [-7.84, -2.27, 19.82], [-2.29, 3.06, 21.22], [-1.96, 5.83, 22.83], [-7.84, -2.25, 22.32], [-1.96, -1.14, 6.88], [-1.96, 7.92, 7.51], [-3.92, 6.8, 9.04], [-1.96, -1.13, 10.54], [-1.96, 7.93, 11.21], [-1.96, -1.13, 12.98], [-1.96, 7.93, 13.64], [-3.92, 6.8, 15.13], [-1.96, -1.13, 16.62], [-1.96, 7.93, 17.27], [-1.97, -1.13, 19.27], [-1.87, 7.92, 19.69], [-3.88, 6.61, 21.29], [-1.98, -1.13, 22.29], [-2.12, 8.12, 23.37], [-1.0, 1.79, 44.32], [-7.39, -0.82, 43.93], [-1.43, 4.35, 43.93], [-6.93, -3.27, 43.94], [-7.86, -2.18, 43.38], [-0.99, 1.78, 41.95], [-2.96, 4.06, 41.94], [-7.86, -2.19, 41.84], [-1.0, 1.79, 40.41], [-2.45, 5.52, 39.88], [-4.49, 3.75, 39.88], [-1.94, 2.88, 39.89], [-7.86, -2.18, 39.37], [-2.96, 4.05, 37.75], [-8.36, -3.66, 37.21], [-6.34, -1.87, 37.21], [-8.9, -1.01, 37.22], [-1.98, 6.88, 36.67], [-2.96, 4.05, 35.25], [-7.87, -2.18, 35.2], [-1.98, 6.88, 35.14], [-2.96, 4.05, 33.72], [-3.44, 2.7, 33.18], [-1.55, 4.31, 33.18], [-3.89, 5.15, 33.18], [-5.9, 3.48, 32.64], [-7.87, -2.18, 31.03], [-2.46, 5.41, 30.52], [-4.35, 3.78, 30.48], [-1.98, 2.97, 30.48], [-2.94, 4.06, 29.96], [-7.94, -2.28, 27.19], [-0.94, 1.81, 28.4], [-2.88, 4.11, 28.43], [-7.88, -2.22, 25.66], [-8.12, -3.64, 25.08], [-6.5, -1.72, 25.18], [-1.12, 5.53, 25.12], [-3.13, 4.1, 25.95], [-5.9, 3.49, 44.32], [-4.45, 7.67, 43.93], [-6.33, 6.05, 43.93], [-3.99, 5.23, 43.94], [-4.92, 6.32, 43.38], [-5.9, 3.48, 41.95], [-5.91, -4.44, 41.94], [-4.91, 6.31, 41.84], [-5.9, 3.48, 40.41], [-5.4, -2.97, 39.88], [-7.43, -4.74, 39.88], [-6.84, 4.58, 39.89], [-4.92, 6.32, 39.37], [-5.9, -4.44, 37.75], [-5.42, 4.84, 37.21], [-3.39, 6.62, 37.21], [-3.99, -2.71, 37.22], [-4.92, -1.61, 36.67], [-5.9, -4.45, 35.25], [-4.92, 6.32, 35.2], [-4.92, -1.61, 35.14], [-5.9, -4.44, 33.72], [-8.35, 4.4, 33.18], [-6.45, 6.01, 33.18], [-6.83, -3.35, 33.18], [-1.0, 1.78, 32.64], [-4.92, 6.32, 31.03], [-5.45, -3.06, 30.46], [-7.33, -4.68, 30.52], [-6.94, 4.68, 30.47], [-5.93, -4.43, 29.95], [-4.94, 6.28, 28.58], [-5.89, 3.51, 28.45], [-6.01, -4.41, 28.42], [-4.97, 6.34, 27.03], [-5.43, 4.99, 26.46], [-3.57, 6.62, 26.48], [-3.99, -2.8, 26.53], [-5.86, -4.62, 25.93], [-1.98, 6.88, 44.32], [-8.37, 4.27, 43.93], [-2.41, 9.45, 43.93], [-7.91, 1.83, 43.94], [-8.84, 2.92, 43.38], [-1.97, 6.88, 41.95], [-1.98, -1.04, 41.94], [-8.84, 2.91, 41.84], [-1.98, 6.88, 40.41], [-1.47, 0.43, 39.88], [-3.51, -1.34, 39.88], [-2.92, 7.98, 39.89], [-8.85, 2.92, 39.37], [-1.98, -1.05, 37.75], [-9.34, 1.44, 37.21], [-7.32, 3.23, 37.21], [-7.92, -6.11, 37.22], [-1.0, 1.79, 36.67], [-1.98, -1.05, 35.25], [-8.85, 2.92, 35.2], [-1.0, 1.79, 35.14], [-1.98, -1.05, 33.72], [-4.43, 7.8, 33.18], [-2.53, 9.41, 33.18], [-2.91, 0.05, 33.18], [-4.92, -1.61, 32.64], [-8.85, 2.92, 31.03], [-1.5, 0.32, 30.43], [-3.39, -1.31, 30.45], [-3.0, 8.06, 30.45], [-1.98, -1.05, 29.9], [-8.84, 2.88, 28.59], [-2.02, 6.86, 28.42], [-1.99, -1.07, 28.37], [-8.84, 2.85, 27.05], [-9.26, 1.48, 26.52], [-7.43, 3.14, 26.51], [-7.82, -6.26, 26.49], [-1.97, -1.04, 25.86], [-4.92, -1.61, 44.32], [-3.47, 2.57, 43.93], [-5.35, 0.96, 43.93], [-3.01, 0.13, 43.94], [-3.94, 1.22, 43.38], [-4.92, -1.62, 41.95], [-6.89, 0.66, 41.94], [-3.93, 1.21, 41.84], [-4.92, -1.61, 40.41], [-6.38, 2.12, 39.88], [-8.41, 0.36, 39.88], [-5.86, -0.52, 39.89], [-3.94, 1.22, 39.37], [-6.88, 0.65, 37.75], [-4.44, -0.26, 37.21], [-2.41, 1.53, 37.21], [-4.97, 2.39, 37.22], [-5.9, 3.48, 36.67], [-6.88, 0.65, 35.25], [-3.94, 1.22, 35.2], [-5.9, 3.48, 35.14], [-6.88, 0.65, 33.72], [-7.37, -0.7, 33.18], [-5.47, 0.91, 33.18], [-7.81, 1.75, 33.18], [-1.98, 6.88, 32.64], [-3.94, 1.22, 31.03], [-6.43, 1.99, 30.43], [-8.31, 0.34, 30.48], [-5.96, -0.47, 30.53], [-6.89, 0.61, 29.95], [-3.96, 1.22, 28.58], [-4.92, -1.55, 28.42], [-6.89, 0.47, 28.42], [-3.9, 1.25, 27.04], [-4.35, -0.11, 26.46], [-2.49, 1.58, 26.53], [-4.85, 2.32, 26.48], [-6.77, 0.76, 25.95]], "relaxed_positions_A": [[-5.89, -1.14, 6.88], [-3.93, -2.27, 7.51], [-5.88, -3.39, 9.04], [-5.89, -1.13, 10.54], [-3.92, -2.26, 11.21], [-5.89, -1.13, 12.98], [-3.92, -2.27, 13.64], [-5.89, -3.4, 15.13], [-5.89, -1.13, 16.62], [-3.92, -2.27, 17.27], [-5.92, -1.15, 19.1], [-3.98, -2.34, 19.7], [-5.55, -3.52, 21.17], [-5.79, -1.19, 22.85], [-3.74, -2.24, 23.33], [-7.85, 2.26, 6.88], [-5.89, 1.13, 7.51], [-7.85, 0.01, 9.04], [-7.85, 2.26, 10.54], [-5.88, 1.13, 11.21], [-7.85, 2.27, 12.98], [-5.89, 1.13, 13.64], [-7.85, 0.0, 15.13], [-7.85, 2.27, 16.62], [-5.89, 1.13, 17.27], [-7.85, 2.32, 19.0], [-5.93, 1.14, 19.74], [-7.92, 0.38, 21.19], [-7.92, 2.38, 22.77], [-6.07, 1.09, 23.58], [-3.93, 2.26, 6.88], [-1.96, 1.13, 7.51], [-3.92, 0.01, 9.04], [-3.93, 2.26, 10.54], [-1.96, 1.13, 11.21], [-3.92, 2.27, 12.98], [-1.96, 1.13, 13.64], [-3.92, 0.0, 15.13], [-3.92, 2.27, 16.62], [-1.96, 1.13, 17.27], [-3.97, 2.25, 19.0], [-2.0, 1.21, 19.7], [-4.12, 0.08, 21.31], [-3.98, 2.16, 22.8], [-2.05, 0.9, 23.39], [-5.89, 5.66, 6.88], [-3.93, 4.53, 7.51], [-5.88, 3.4, 9.04], [-5.89, 5.66, 10.54], [-3.92, 4.53, 11.21], [-5.89, 5.66, 12.98], [-3.92, 4.53, 13.64], [-5.89, 3.4, 15.13], [-5.89, 5.66, 16.62], [-3.92, 4.53, 17.27], [-5.84, 5.63, 19.0], [-3.9, 4.49, 19.74], [-5.89, 3.4, 21.35], [-5.77, 5.66, 22.77], [-3.79, 4.43, 23.57], [-7.85, -4.53, 6.88], [-7.85, 4.53, 7.51], [-7.85, -6.79, 9.04], [-7.85, -4.53, 10.54], [-7.85, 4.53, 11.21], [-7.85, -4.53, 12.98], [-7.85, 4.53, 13.64], [0.0, 0.0, 15.13], [-7.85, -4.53, 16.62], [-7.85, 4.53, 17.27], [-7.85, -4.49, 19.1], [-7.83, 4.57, 19.74], [-7.72, -6.66, 21.29], [-7.98, -4.59, 22.81], [-7.83, 4.73, 23.57], [-1.96, 5.66, 6.88], [-7.85, -2.27, 7.51], [-1.96, 3.4, 9.04], [-1.96, 5.66, 10.54], [-7.85, -2.26, 11.21], [-1.96, 5.66, 12.98], [-7.85, -2.27, 13.64], [-1.96, 3.4, 15.13], [-1.96, 5.66, 16.62], [-7.85, -2.27, 17.27], [-1.92, 5.64, 19.12], [-7.83, -2.27, 19.85], [-2.24, 3.12, 21.22], [-1.96, 5.8, 22.81], [-7.84, -2.25, 22.39], [-1.96, -1.14, 6.88], [-1.96, 7.92, 7.51], [-3.92, 6.8, 9.04], [-1.96, -1.13, 10.54], [-1.96, 7.93, 11.21], [-1.96, -1.13, 12.98], [-1.96, 7.93, 13.64], [-3.92, 6.8, 15.13], [-1.96, -1.13, 16.62], [-1.96, 7.93, 17.27], [-1.97, -1.13, 19.29], [-1.87, 7.92, 19.7], [-3.9, 6.6, 21.29], [-1.98, -1.14, 22.29], [-2.1, 8.1, 23.32], [-0.99, 1.79, 44.31], [-7.39, -0.82, 43.92], [-1.42, 4.36, 43.92], [-6.93, -3.26, 43.93], [-7.86, -2.18, 43.38], [-0.99, 1.78, 41.94], [-2.96, 4.06, 41.93], [-7.85, -2.19, 41.84], [-0.99, 1.79, 40.41], [-2.45, 5.52, 39.88], [-4.48, 3.75, 39.88], [-1.94, 2.88, 39.88], [-7.86, -2.18, 39.36], [-2.96, 4.05, 37.75], [-8.36, -3.66, 37.21], [-6.33, -1.87, 37.21], [-8.89, -1.01, 37.21], [-1.98, 6.88, 36.67], [-2.96, 4.05, 35.25], [-7.86, -2.18, 35.19], [-1.98, 6.88, 35.14], [-2.96, 4.05, 33.72], [-3.44, 2.7, 33.17], [-1.54, 4.31, 33.17], [-3.89, 5.15, 33.18], [-5.9, 3.48, 32.64], [-7.86, -2.18, 31.02], [-2.46, 5.42, 30.53], [-4.36, 3.78, 30.5], [-1.98, 2.98, 30.48], [-2.94, 4.06, 29.97], [-7.96, -2.31, 27.21], [-0.94, 1.82, 28.4], [-2.9, 4.11, 28.44], [-7.89, -2.24, 25.68], [-8.13, -3.65, 25.09], [-6.49, -1.74, 25.21], [-1.12, 5.53, 25.14], [-3.12, 4.11, 25.95], [-5.9, 3.49, 44.31], [-4.45, 7.67, 43.92], [-6.33, 6.05, 43.92], [-3.99, 5.23, 43.93], [-4.92, 6.32, 43.38], [-5.89, 3.48, 41.94], [-5.91, -4.44, 41.93], [-4.91, 6.31, 41.84], [-5.9, 3.48, 40.41], [-5.4, -2.97, 39.88], [-7.43, -4.74, 39.88], [-6.84, 4.58, 39.88], [-4.92, 6.32, 39.36], [-5.9, -4.44, 37.75], [-5.42, 4.84, 37.21], [-3.39, 6.63, 37.21], [-3.99, -2.71, 37.21], [-4.92, -1.61, 36.67], [-5.9, -4.44, 35.25], [-4.92, 6.32, 35.19], [-4.92, -1.61, 35.14], [-5.9, -4.44, 33.72], [-8.35, 4.4, 33.17], [-6.45, 6.01, 33.17], [-6.83, -3.35, 33.18], [-1.0, 1.79, 32.64], [-4.92, 6.32, 31.02], [-5.45, -3.06, 30.47], [-7.33, -4.69, 30.53], [-6.93, 4.68, 30.48], [-5.92, -4.43, 29.96], [-4.96, 6.29, 28.59], [-5.89, 3.5, 28.46], [-6.0, -4.42, 28.43], [-4.98, 6.35, 27.04], [-5.43, 4.98, 26.48], [-3.57, 6.63, 26.5], [-4.0, -2.8, 26.53], [-5.87, -4.62, 25.93], [-1.98, 6.88, 44.31], [-8.37, 4.27, 43.92], [-2.4, 9.45, 43.92], [-7.91, 1.83, 43.93], [-8.84, 2.92, 43.38], [-1.97, 6.88, 41.94], [-1.98, -1.04, 41.93], [-8.84, 2.91, 41.84], [-1.98, 6.88, 40.41], [-1.47, 0.43, 39.88], [-3.5, -1.34, 39.88], [-2.92, 7.98, 39.88], [-8.84, 2.92, 39.36], [-1.98, -1.05, 37.75], [-9.34, 1.44, 37.21], [-7.32, 3.23, 37.21], [-7.91, -6.11, 37.21], [-1.0, 1.79, 36.67], [-1.97, -1.05, 35.25], [-8.85, 2.92, 35.19], [-1.0, 1.79, 35.14], [-1.98, -1.05, 33.72], [-4.42, 7.8, 33.17], [-2.52, 9.41, 33.17], [-2.91, 0.05, 33.18], [-4.92, -1.61, 32.64], [-8.84, 2.92, 31.02], [-1.49, 0.32, 30.44], [-3.39, -1.3, 30.47], [-3.0, 8.06, 30.46], [-1.98, -1.04, 29.91], [-8.82, 2.86, 28.6], [-2.02, 6.87, 28.42], [-1.99, -1.06, 28.38], [-8.83, 2.84, 27.06], [-9.25, 1.47, 26.52], [-7.43, 3.14, 26.51], [-7.82, -6.27, 26.51], [-1.97, -1.03, 25.84], [-4.92, -1.61, 44.31], [-3.46, 2.57, 43.92], [-5.35, 0.96, 43.92], [-3.01, 0.13, 43.93], [-3.94, 1.22, 43.38], [-4.91, -1.62, 41.94], [-6.89, 0.66, 41.93], [-3.93, 1.21, 41.84], [-4.92, -1.61, 40.41], [-6.38, 2.13, 39.88], [-8.41, 0.36, 39.88], [-5.86, -0.52, 39.88], [-3.94, 1.22, 39.36], [-6.88, 0.65, 37.75], [-4.44, -0.26, 37.21], [-2.41, 1.53, 37.21], [-4.97, 2.39, 37.21], [-5.9, 3.49, 36.67], [-6.88, 0.65, 35.25], [-3.94, 1.22, 35.19], [-5.9, 3.49, 35.14], [-6.88, 0.65, 33.72], [-7.37, -0.7, 33.17], [-5.47, 0.91, 33.17], [-7.81, 1.75, 33.18], [-1.98, 6.88, 32.64], [-3.94, 1.22, 31.02], [-6.42, 1.99, 30.45], [-8.31, 0.34, 30.49], [-5.95, -0.47, 30.54], [-6.89, 0.61, 29.96], [-3.95, 1.24, 28.59], [-4.9, -1.56, 28.43], [-6.89, 0.47, 28.43], [-3.89, 1.26, 27.05], [-4.33, -0.1, 26.48], [-2.49, 1.59, 26.54], [-4.85, 2.32, 26.49], [-6.76, 0.74, 25.94]], "largest_force_eV_per_A": 0.018}, "notes_on_the_results": {"warnings": ["In the slab of Sr₃P₂O₈, the elements' potentials have shifted from the bulk's by amounts that differ by 0.27 eV, and their mean places its edges.", "The joined cell has rearranged, moving an atom of O in Sr₃P₂O₈ by 1.4 Å, and another search could end elsewhere."]}, "run_times": ["structure search with the learned potential PET-MAD and D3 (261 atoms): 1,256 s on 16 vCPUs (AMD EPYC).", "r²SCAN+rVV10 potentials and edges of a bulk crystal in our DFT code, 2 runs (5 to 13 atoms): 6 s each on 16 vCPUs (AMD EPYC).", "HSE06 band edges of a bulk crystal in our DFT code, 2 runs (5 to 13 atoms): 7 to 11 s each on 16 vCPUs (AMD EPYC).", "r²SCAN+rVV10 relaxation of a slab in our DFT code, 3 runs (105 to 261 atoms): 71 to 1,100 s each on 16 vCPUs (AMD EPYC).", "r²SCAN+rVV10 single point of a slab in our DFT code (261 atoms): 714 s on 60 vCPUs (Intel Xeon).", "r²SCAN+rVV10 single point of a slab in our DFT code, 2 runs (105 to 156 atoms): 139 to 184 s each on 16 vCPUs (AMD EPYC)."]}